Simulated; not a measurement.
{"material": "P-3m1 SnS₂(0001) on C2/m Lu₂Si₂O₇(010)", "family": "junctions of semiconductors and insulators", "design": {"substrate": "Lu2Si2O7", "film": "SnS2", "fit": 1}, "method": "One abrupt interface between two stoichiometric slabs in vacuum, at 0 K, with the film strained to the substrate. Indices are on the axes of each space group's standard setting. Each crystal was relaxed beforehand in r²SCAN+rVV10 in VASP. The learned potential PET-MAD ranked its faces and endings, and with D3 chose the arrangement, and but for magnetic metals and some other magnets set the film's thinning and inner displacements and each slab's far face, which DFT holds as they are. r²SCAN+rVV10 in our DFT code (PAW, 480 eV, dipole correction) relaxed up to 6 Å on each side of the interface, and the same atoms of each slab alone, for up to three pairs of endings. The values are those of the pair with the highest work of separation less the cost of its two cuts, which is the potential's less what the bare slabs gain in DFT. Band edges are those of the unstrained bulk crystals in HSE06, plus any spin–orbit shift from r²SCAN in VASP, lined up by the atoms' potentials in each slab's middle, and followed to the interface along any field there.", "check_against_measurements": {"summary": "The valence offsets were compared with published measurements on 103 pairs, whatever face was measured, and the conduction offsets on 40, many of them derived from measured gaps. They were 0.91 and 0.93 eV off (root mean square). Half of the valence offsets were within 0.38 eV, but 19 missed by over 1 eV, and the worst by 3.9 eV. Sorted afterwards, those with a face that is said to be made neutral by a partly filled plane, or with a warning of a field, did no better than predicting no change, and those with a gap of over 6 eV were about 1.2 eV off. The work and the dipole are unchecked. About a fifth of the library was added after this comparison: most of its magnets, ordered alloys and semimetals, every crystal of over 24 atoms, and those with Pr, Nd or a noble gas.", "properties": {"valence offset": {"bar": "missed, with a mean error in a change of 0.92 eV, against a bar of 0.35 and 1.76 for predicting no change", "least_change_taken_as_resolved": "0.95 eV"}, "conduction offset": {"bar": "missed, with a mean error in a change of 0.70 eV, against a bar of 0.35 and 1.42 for predicting no change", "least_change_taken_as_resolved": "0.95 eV"}}}, "known_limit": "Where our DFT code holds a lanthanide's 4f shell in the core, it uses pslibrary's PAW files with an added f projector. That projector was set by agreement with VASP, so a repeat in VASP isn't wholly independent.", "warnings": ["The 4f electrons of Lu are held in the core, as for a trivalent atom, by pslibrary's PAW files with an added f projector that was set by agreement with VASP.", "Nothing tests how far the two crystals would react in time, or whether this interface could be grown. Other faces, endings or oxygen contents can give very different values."], "substrate": {"formula": "Lu2Si2O7", "space_group": "C2/m", "lattice_lengths_A": [6.701, 8.735, 4.699], "face": "(010)", "cells_in_the_ending": 1, "outer_planes_before_relaxing": "Lu, O₂ at 0.3 Å, Si₂O₃ at 1.7 Å", "on_the_relaxed_bare_face": "each element's outermost atom lies at a depth of 0.0 Å for Lu, 0.0 Å for O and 1.4 Å for Si", "hse06_gap_eV": 6.72, "r2scan_rvv10_gap_without_spin_orbit_coupling_eV": 5.47, "spin_orbit_coupling_included": true, "bare_ionisation_energy_eV": 6.61, "bare_electron_affinity_eV": -0.11}, "film": {"formula": "SnS2", "space_group": "P-3m1", "lattice_lengths_A": [3.664, 3.664, 5.928], "face": "(0001)", "cells_in_the_ending": 1, "outer_planes_before_relaxing": "S, Sn at 1.5 Å, S at 2.9 Å", "on_the_relaxed_bare_face": "each element's outermost atom lies at a depth of 0.0 Å for S and 1.5 Å for Sn", "note": "The lattice lengths are the unstrained crystal's, and the bare levels the strained film's.", "hse06_gap_eV": 2.28, "r2scan_rvv10_gap_without_spin_orbit_coupling_eV": 1.69, "spin_orbit_coupling_included": true, "bare_ionisation_energy_eV": 7.29, "bare_electron_affinity_eV": 5.01}, "fit": "8 cells of SnS₂(0001) on 3 of Lu₂Si₂O₇(010), with [11-20] along [101], in 92.4 Å² and 261 atoms; the film is strained by +3.7% and −4.2% in the plane and +0.5% along its normal", "values": {"valence_offset_eV": -0.58, "conduction_offset_eV": -5.02, "work_of_separation_J_per_m2": 0.43, "shortest_distance_across_A": 2.8, "interface_dipole_eV": 0.1, "alignment": "staggered (type II), with the lower conduction edge in SnS₂ and the higher valence edge in Lu₂Si₂O₇"}, "standard_errors": {}, "definitions": {"valence_offset_eV": "The film's valence edge less the substrate's.", "conduction_offset_eV": "The film's conduction edge less the substrate's.", "work_of_separation_J_per_m2": "The energy to part the interface into two relaxed slabs, with the film still strained.", "shortest_distance_across_A": "The shortest distance between an atom of the substrate and one of the film.", "interface_dipole_eV": "How far joining raises the film's levels against the substrate's, from where a common vacuum level puts them."}, "search": ["the learned potential PET-MAD, with D3's dispersion, relaxed 32 placings, and has a work of separation of 0.62 J/m² for this one", "Lu₂Si₂O₇ ends, before relaxing and in one cell of its face, in Lu, O₂ at 0.3 Å, Si₂O₃ at 1.7 Å", "SnS₂ ends, before relaxing and in one cell of its face, in S, Sn at 1.5 Å, S at 2.9 Å"], "other_endings": [], "bonding": "shortest distance across 2.80 Å (S–Lu, the film's atom first); contacts within 1.17 times their covalent radii and 0.7 Å of both atoms' shortest: S–Lu 4.3 per nm² at 2.80–3.24 Å", "structure": {"cell_A": [[3.291, 6.552, 0.0], [-10.807, 6.552, 0.0], [0.0, 0.0, 57.6]], "symbols": "Lu O O Si Si O O O O O Lu Lu O O Si Si O O O O O Lu Lu O O Si Si O O O O O Lu Lu O O Si Si O O O O O Lu Lu O O Si Si O O O O O Lu Lu O O Si Si O O O O O Lu Lu O O Si Si O O O O O Lu Lu O O Si Si O O O O O Lu Lu O O Si Si O O O O O Lu Lu O O Si Si O O O O O Lu Lu O O Si Si O O O O O Lu Lu O O Si Si O O O O O Lu Lu O O Si Si O O O O O Lu Lu O O Si Si O O O O O Lu Lu O O Si Si O O O O O Lu S Sn S S Sn S S Sn S S Sn S S Sn S S Sn S S Sn S S Sn S S Sn S S Sn S S Sn S S Sn S S Sn S S Sn S S Sn S S Sn S S Sn S S Sn S S Sn S S Sn S S Sn S S Sn S S Sn S S Sn S S Sn S S Sn S S Sn S S Sn S S Sn S S Sn S S Sn S S Sn S", "substrate_atoms": 165, "positions_from_the_learned_potential_A": [[-2.12, 9.82, 6.82], [-5.29, 8.32, 6.83], [-6.92, 4.79, 6.82], [-7.71, 5.12, 8.18], [-4.5, 7.98, 8.19], [-3.76, 6.55, 8.21], [-5.69, 10.63, 8.35], [-3.23, 9.02, 8.35], [-6.79, 5.02, 9.55], [-5.42, 8.08, 9.55], [-5.4, 3.28, 10.03], [-6.11, 6.55, 10.94], [-6.11, 11.39, 11.36], [-2.82, 8.26, 11.36], [-3.73, 8.38, 12.69], [-5.19, 11.28, 12.69], [-4.46, 9.83, 12.69], [-4.94, 7.29, 12.69], [-7.27, 5.81, 12.69], [-2.81, 8.27, 14.03], [-6.12, 11.38, 14.03], [-6.11, 6.55, 14.38], [-6.81, 9.83, 15.38], [-5.41, 8.11, 15.72], [-6.8, 5.0, 15.72], [-7.73, 5.1, 17.06], [-4.49, 8.0, 17.06], [-3.76, 6.55, 17.06], [-5.65, 10.57, 17.06], [-3.28, 9.09, 17.06], [-6.8, 5.0, 18.4], [-5.41, 8.11, 18.4], [-6.81, 9.83, 18.74], [-6.11, 6.55, 19.74], [-6.12, 11.38, 20.09], [-2.81, 8.27, 20.09], [-3.73, 8.38, 21.43], [-5.19, 11.28, 21.43], [-4.46, 9.83, 21.43], [-4.94, 7.29, 21.43], [-7.27, 5.81, 21.43], [-2.81, 8.26, 22.75], [-6.12, 11.38, 22.76], [-6.11, 6.55, 23.2], [-6.82, 9.83, 24.15], [-5.41, 8.11, 24.52], [-6.83, 5.0, 24.53], [-7.72, 5.11, 25.93], [-4.52, 7.98, 25.91], [-3.78, 6.54, 25.82], [-5.7, 10.63, 25.83], [-3.24, 9.01, 25.78], [-6.86, 4.82, 27.24], [-5.36, 8.25, 27.24], [-6.82, 9.83, 27.42], [-6.82, 9.82, 6.82], [0.82, 1.76, 6.83], [-8.33, 11.34, 6.82], [1.69, 5.12, 8.18], [-9.2, 7.98, 8.19], [-8.46, 6.55, 8.21], [0.42, 4.08, 8.35], [-7.93, 9.02, 8.35], [-8.2, 11.57, 9.55], [0.69, 1.53, 9.55], [-6.81, 9.83, 10.03], [3.29, 6.55, 10.94], [-0.0, 4.84, 11.36], [-7.52, 8.26, 11.36], [-8.43, 8.38, 12.69], [0.92, 4.73, 12.69], [1.65, 3.28, 12.69], [-9.64, 7.29, 12.69], [2.13, 5.81, 12.69], [-7.51, 8.27, 14.03], [-0.01, 4.83, 14.03], [-0.0, 0.0, 14.38], [-0.7, 3.28, 15.38], [0.69, 1.55, 15.72], [-8.21, 11.55, 15.72], [1.67, 5.1, 17.06], [-9.19, 8.0, 17.06], [-8.46, 6.55, 17.06], [0.46, 4.02, 17.06], [-7.98, 9.09, 17.06], [-8.21, 11.55, 18.4], [0.69, 1.55, 18.4], [-0.7, 3.28, 18.74], [-0.0, 0.0, 19.74], [-0.01, 4.83, 20.09], [-7.51, 8.27, 20.09], [-8.43, 8.38, 21.43], [0.92, 4.73, 21.43], [-9.16, 9.83, 21.43], [-9.64, 7.29, 21.43], [2.13, 5.81, 21.43], [-7.51, 8.27, 22.76], [-0.01, 4.84, 22.75], [-10.8, 6.55, 23.2], [-0.68, 3.28, 24.12], [0.72, 1.55, 24.54], [-8.22, 11.54, 24.52], [1.7, 5.12, 25.91], [-9.2, 7.99, 25.93], [-8.46, 6.55, 25.88], [0.42, 4.09, 25.8], [-7.93, 9.02, 25.82], [-8.26, 11.41, 27.23], [0.75, 1.73, 27.25], [-0.73, 3.27, 27.35], [-0.71, 3.27, 6.82], [-0.59, 8.32, 6.83], [-2.22, 4.79, 6.82], [-3.01, 5.12, 8.18], [0.2, 7.98, 8.19], [0.94, 6.55, 8.21], [-4.28, 4.08, 8.35], [-1.82, 2.46, 8.35], [-2.09, 5.02, 9.55], [-0.72, 8.08, 9.55], [-0.7, 3.28, 10.03], [-1.41, 6.55, 10.94], [-4.7, 4.84, 11.36], [-1.41, 1.71, 11.36], [-2.33, 1.82, 12.69], [-3.78, 4.73, 12.69], [-3.05, 3.28, 12.69], [-0.24, 7.29, 12.69], [-2.57, 5.81, 12.69], [-1.4, 1.72, 14.03], [-4.71, 4.83, 14.03], [-1.41, 6.55, 14.38], [-5.4, 3.28, 15.38], [-0.71, 8.11, 15.72], [-2.1, 5.0, 15.72], [-3.03, 5.1, 17.06], [0.21, 8.0, 17.06], [0.94, 6.55, 17.06], [-4.24, 4.02, 17.06], [-1.87, 2.53, 17.06], [-2.1, 5.0, 18.4], [-0.71, 8.11, 18.4], [-5.4, 3.28, 18.74], [-1.41, 6.55, 19.74], [-4.71, 4.83, 20.09], [-1.4, 1.72, 20.09], [-2.33, 1.82, 21.43], [-3.78, 4.73, 21.43], [-3.05, 3.28, 21.43], [-0.24, 7.29, 21.43], [-2.57, 5.81, 21.43], [-1.4, 1.72, 22.75], [-4.71, 4.83, 22.75], [-1.41, 6.55, 23.19], [-2.14, 9.82, 24.11], [-0.71, 8.1, 24.52], [-2.1, 5.0, 24.52], [-3.02, 5.12, 25.89], [0.2, 7.99, 25.89], [0.96, 6.56, 25.81], [-4.28, 4.07, 25.75], [-1.83, 2.48, 25.76], [-2.22, 4.83, 27.24], [-0.6, 8.27, 27.24], [-5.38, 3.28, 27.33], [-6.74, 8.8, 50.78], [-8.47, 7.71, 49.31], [-6.68, 6.62, 47.84], [-6.81, 8.74, 44.84], [-8.54, 7.65, 43.37], [-6.74, 6.57, 41.9], [-6.81, 8.74, 38.88], [-8.54, 7.65, 37.41], [-6.74, 6.57, 35.94], [-6.86, 8.68, 32.96], [-8.59, 7.57, 31.5], [-6.81, 6.51, 29.99], [-4.86, 5.52, 50.78], [-6.59, 4.43, 49.31], [-4.8, 3.34, 47.84], [-4.93, 5.47, 44.84], [-6.66, 4.38, 43.37], [-4.86, 3.29, 41.9], [-4.93, 5.47, 38.88], [-6.66, 4.38, 37.41], [-4.86, 3.29, 35.94], [-4.99, 5.43, 32.96], [-6.75, 4.39, 31.51], [-4.95, 3.25, 30.06], [-8.39, 5.52, 50.78], [-6.83, 10.99, 49.31], [-5.03, 9.89, 47.84], [-8.46, 5.47, 44.84], [-6.89, 10.93, 43.37], [-5.1, 9.84, 41.9], [-8.46, 5.47, 38.88], [-6.89, 10.93, 37.41], [-5.1, 9.84, 35.94], [-8.51, 5.42, 33.01], [-6.96, 10.87, 31.56], [-5.2, 9.82, 30.01], [-3.22, 8.8, 50.78], [-4.95, 7.71, 49.31], [-3.16, 6.62, 47.84], [-3.29, 8.74, 44.84], [-5.01, 7.65, 43.37], [-3.22, 6.57, 41.9], [-3.29, 8.74, 38.88], [-5.01, 7.65, 37.41], [-3.22, 6.57, 35.94], [-3.35, 8.71, 32.9], [-5.08, 7.6, 31.45], [-3.28, 6.51, 29.98], [-1.34, 5.52, 50.78], [-3.07, 4.43, 49.31], [-1.28, 3.34, 47.84], [-1.41, 5.47, 44.84], [-3.14, 4.38, 43.37], [-1.34, 3.29, 41.9], [-1.41, 5.47, 38.88], [-3.14, 4.38, 37.41], [-1.34, 3.29, 35.94], [-1.46, 5.4, 32.97], [-3.21, 4.38, 31.51], [-1.39, 3.18, 30.07], [0.54, 2.25, 50.78], [-1.19, 1.16, 49.31], [-10.2, 6.62, 47.84], [0.47, 2.19, 44.84], [-1.26, 1.1, 43.37], [-10.27, 6.57, 41.9], [0.47, 2.19, 38.88], [-1.26, 1.1, 37.41], [-10.27, 6.57, 35.94], [0.42, 2.14, 32.95], [-1.3, 0.97, 31.53], [-10.32, 6.46, 30.05], [-2.98, 2.25, 50.78], [-1.42, 7.71, 49.31], [0.37, 6.62, 47.84], [-3.05, 2.19, 44.84], [-1.49, 7.65, 43.37], [0.31, 6.57, 41.9], [-3.05, 2.19, 38.88], [-1.49, 7.65, 37.41], [0.31, 6.57, 35.94], [-3.12, 2.15, 32.91], [-1.55, 7.55, 31.49], [0.26, 6.45, 30.01], [2.19, 5.52, 50.78], [0.46, 4.43, 49.31], [-8.56, 9.89, 47.84], [2.12, 5.47, 44.84], [0.39, 4.38, 43.37], [-8.62, 9.84, 41.9], [2.12, 5.47, 38.88], [0.39, 4.38, 37.41], [-8.62, 9.84, 35.94], [2.05, 5.39, 33.02], [0.34, 4.32, 31.53], [-8.64, 9.74, 30.03]], "relaxed_positions_A": [[-2.12, 9.82, 6.82], [-5.29, 8.32, 6.83], [-6.92, 4.79, 6.82], [-7.71, 5.12, 8.18], [-4.5, 7.98, 8.19], [-3.76, 6.55, 8.21], [-5.69, 10.63, 8.35], [-3.23, 9.02, 8.35], [-6.79, 5.02, 9.55], [-5.42, 8.08, 9.55], [-5.4, 3.28, 10.03], [-6.11, 6.55, 10.94], [-6.11, 11.39, 11.36], [-2.82, 8.26, 11.36], [-3.73, 8.38, 12.69], [-5.19, 11.28, 12.69], [-4.46, 9.83, 12.69], [-4.94, 7.29, 12.69], [-7.27, 5.81, 12.69], [-2.81, 8.27, 14.03], [-6.12, 11.38, 14.03], [-6.11, 6.55, 14.38], [-6.81, 9.83, 15.38], [-5.41, 8.11, 15.72], [-6.8, 5.0, 15.72], [-7.73, 5.1, 17.06], [-4.49, 8.0, 17.06], [-3.76, 6.55, 17.06], [-5.65, 10.57, 17.06], [-3.28, 9.09, 17.06], [-6.8, 5.0, 18.4], [-5.41, 8.11, 18.4], [-6.81, 9.83, 18.74], [-6.11, 6.55, 19.74], [-6.12, 11.38, 20.09], [-2.81, 8.27, 20.09], [-3.73, 8.38, 21.43], [-5.19, 11.28, 21.43], [-4.46, 9.83, 21.43], [-4.94, 7.29, 21.43], [-7.27, 5.81, 21.43], [-2.8, 8.26, 22.76], [-6.12, 11.39, 22.76], [-6.11, 6.55, 23.14], [-6.82, 9.83, 24.09], [-5.44, 8.09, 24.51], [-6.8, 5.03, 24.53], [-7.71, 5.12, 25.9], [-4.52, 7.99, 25.87], [-3.77, 6.55, 25.87], [-5.69, 10.63, 25.77], [-3.25, 9.02, 25.74], [-6.89, 4.79, 27.25], [-5.34, 8.28, 27.23], [-6.81, 9.83, 27.31], [-6.82, 9.82, 6.82], [0.82, 1.76, 6.83], [-8.33, 11.34, 6.82], [1.69, 5.12, 8.18], [-9.2, 7.98, 8.19], [-8.46, 6.55, 8.21], [0.42, 4.08, 8.35], [-7.93, 9.02, 8.35], [-8.2, 11.57, 9.55], [0.69, 1.53, 9.55], [-6.81, 9.83, 10.03], [3.29, 6.55, 10.94], [-0.0, 4.84, 11.36], [-7.52, 8.26, 11.36], [-8.43, 8.38, 12.69], [0.92, 4.73, 12.69], [1.65, 3.28, 12.69], [-9.64, 7.29, 12.69], [2.13, 5.81, 12.69], [-7.51, 8.27, 14.03], [-0.01, 4.83, 14.03], [0.0, 0.0, 14.38], [-0.7, 3.28, 15.38], [0.69, 1.55, 15.72], [-8.21, 11.55, 15.72], [1.67, 5.1, 17.06], [-9.19, 8.0, 17.06], [-8.46, 6.55, 17.06], [0.46, 4.02, 17.06], [-7.98, 9.09, 17.06], [-8.21, 11.55, 18.4], [0.69, 1.55, 18.4], [-0.7, 3.28, 18.74], [0.0, 0.0, 19.74], [-0.01, 4.83, 20.09], [-7.51, 8.27, 20.09], [-8.43, 8.38, 21.43], [0.92, 4.73, 21.43], [-9.16, 9.83, 21.43], [-9.64, 7.29, 21.43], [2.13, 5.81, 21.43], [-7.51, 8.27, 22.76], [-0.01, 4.84, 22.76], [-10.8, 6.55, 23.14], [-0.68, 3.28, 24.06], [0.69, 1.53, 24.54], [-8.19, 11.56, 24.51], [1.7, 5.12, 25.88], [-9.21, 7.99, 25.91], [-8.46, 6.55, 25.94], [0.43, 4.08, 25.75], [-7.94, 9.03, 25.77], [-8.29, 11.38, 27.23], [0.77, 1.76, 27.25], [-0.73, 3.28, 27.26], [-0.71, 3.27, 6.82], [-0.59, 8.32, 6.83], [-2.22, 4.79, 6.82], [-3.01, 5.12, 8.18], [0.2, 7.98, 8.19], [0.94, 6.55, 8.21], [-4.28, 4.08, 8.35], [-1.82, 2.46, 8.35], [-2.09, 5.02, 9.55], [-0.72, 8.08, 9.55], [-0.7, 3.28, 10.03], [-1.41, 6.55, 10.94], [-4.7, 4.84, 11.36], [-1.41, 1.71, 11.36], [-2.33, 1.82, 12.69], [-3.78, 4.73, 12.69], [-3.05, 3.28, 12.69], [-0.24, 7.29, 12.69], [-2.57, 5.81, 12.69], [-1.4, 1.72, 14.03], [-4.71, 4.83, 14.03], [-1.41, 6.55, 14.38], [-5.4, 3.28, 15.38], [-0.71, 8.11, 15.72], [-2.1, 5.0, 15.72], [-3.03, 5.1, 17.06], [0.21, 8.0, 17.06], [0.94, 6.55, 17.06], [-4.24, 4.02, 17.06], [-1.87, 2.53, 17.06], [-2.1, 5.0, 18.4], [-0.71, 8.11, 18.4], [-5.4, 3.28, 18.74], [-1.41, 6.55, 19.74], [-4.71, 4.83, 20.09], [-1.4, 1.72, 20.09], [-2.33, 1.82, 21.43], [-3.78, 4.73, 21.43], [-3.05, 3.28, 21.43], [-0.24, 7.29, 21.43], [-2.57, 5.81, 21.43], [-1.39, 1.71, 22.76], [-4.72, 4.84, 22.76], [-1.41, 6.55, 23.14], [-2.13, 9.83, 24.06], [-0.74, 8.09, 24.52], [-2.07, 5.02, 24.52], [-3.01, 5.12, 25.86], [0.2, 7.99, 25.86], [0.95, 6.56, 25.87], [-4.28, 4.08, 25.7], [-1.83, 2.48, 25.72], [-2.23, 4.8, 27.23], [-0.59, 8.3, 27.23], [-5.38, 3.28, 27.24], [-6.77, 8.78, 50.79], [-8.5, 7.69, 49.32], [-6.7, 6.59, 47.85], [-6.83, 8.72, 44.84], [-8.56, 7.63, 43.37], [-6.77, 6.54, 41.9], [-6.83, 8.72, 38.89], [-8.56, 7.63, 37.42], [-6.77, 6.54, 35.95], [-6.86, 8.67, 32.92], [-8.59, 7.57, 31.43], [-6.81, 6.49, 29.93], [-4.89, 5.5, 50.79], [-6.62, 4.41, 49.32], [-4.82, 3.32, 47.85], [-4.96, 5.44, 44.84], [-6.68, 4.35, 43.37], [-4.89, 3.27, 41.9], [-4.96, 5.44, 38.89], [-6.68, 4.35, 37.42], [-4.89, 3.27, 35.95], [-4.98, 5.43, 32.89], [-6.75, 4.37, 31.45], [-4.95, 3.23, 30.0], [-8.41, 5.5, 50.79], [-6.85, 10.96, 49.32], [-5.06, 9.87, 47.85], [-8.48, 5.44, 44.84], [-6.92, 10.91, 43.37], [-5.12, 9.82, 41.9], [-8.48, 5.44, 38.89], [-6.92, 10.91, 37.42], [-5.12, 9.82, 35.95], [-8.5, 5.42, 32.96], [-6.95, 10.86, 31.51], [-5.19, 9.81, 29.96], [-3.24, 8.78, 50.79], [-4.97, 7.69, 49.32], [-3.18, 6.59, 47.85], [-3.31, 8.72, 44.84], [-5.04, 7.63, 43.37], [-3.24, 6.54, 41.9], [-3.31, 8.72, 38.89], [-5.04, 7.63, 37.42], [-3.24, 6.54, 35.95], [-3.35, 8.7, 32.85], [-5.08, 7.6, 31.37], [-3.27, 6.5, 29.91], [-1.36, 5.5, 50.79], [-3.09, 4.41, 49.32], [-1.3, 3.32, 47.85], [-1.43, 5.44, 44.84], [-3.16, 4.35, 43.37], [-1.36, 3.27, 41.9], [-1.43, 5.44, 38.89], [-3.16, 4.35, 37.42], [-1.36, 3.27, 35.95], [-1.47, 5.41, 32.91], [-3.2, 4.37, 31.42], [-1.39, 3.18, 30.01], [0.52, 2.22, 50.79], [-1.21, 1.13, 49.32], [-10.23, 6.59, 47.85], [0.45, 2.17, 44.84], [-1.28, 1.08, 43.37], [-10.29, 6.54, 41.9], [0.45, 2.17, 38.89], [-1.28, 1.08, 37.42], [-10.29, 6.54, 35.95], [0.41, 2.14, 32.9], [-1.3, 0.98, 31.45], [-10.32, 6.45, 29.98], [-3.01, 2.22, 50.79], [-1.45, 7.69, 49.32], [0.35, 6.59, 47.85], [-3.08, 2.17, 44.84], [-1.51, 7.63, 43.37], [0.28, 6.54, 41.9], [-3.08, 2.17, 38.89], [-1.51, 7.63, 37.42], [0.28, 6.54, 35.95], [-3.12, 2.15, 32.85], [-1.55, 7.55, 31.41], [0.26, 6.45, 29.95], [2.16, 5.5, 50.79], [0.43, 4.41, 49.32], [-8.58, 9.87, 47.85], [2.09, 5.44, 44.84], [0.37, 4.35, 43.37], [-8.65, 9.82, 41.9], [2.09, 5.44, 38.89], [0.37, 4.35, 37.42], [-8.65, 9.82, 35.95], [2.05, 5.4, 32.97], [0.35, 4.32, 31.46], [-8.64, 9.74, 29.98]], "largest_force_eV_per_A": 0.044}, "run_times": ["structure search with the learned potential PET-MAD and D3 (261 atoms): 725 s on 16 vCPUs (AMD EPYC).", "r²SCAN+rVV10 potentials and edges of a bulk crystal in our DFT code (11 atoms): 4 s on 16 vCPUs (AMD EPYC).", "HSE06 band edges of a bulk crystal in our DFT code (11 atoms): 17 s on 16 vCPUs (AMD EPYC).", "r²SCAN+rVV10 potentials and edges of a bulk crystal in our DFT code (3 atoms): 4 s on 16 vCPUs (AMD EPYC).", "HSE06 band edges of a bulk crystal in our DFT code (3 atoms): 7 s on 16 vCPUs (Intel Xeon).", "r²SCAN+rVV10 relaxation of a slab in our DFT code, 2 runs (165 to 261 atoms): 434 to 4,511 s each on 16 vCPUs (AMD EPYC).", "r²SCAN+rVV10 single point of a slab in our DFT code (261 atoms): 1,223 s on 60 vCPUs (Intel Xeon).", "r²SCAN+rVV10 single point of a slab in our DFT code (165 atoms): 472 s on 16 vCPUs (Intel Xeon).", "r²SCAN+rVV10 relaxation of a slab in our DFT code (96 atoms): 50 s on 16 vCPUs (AMD EPYC).", "r²SCAN+rVV10 single point of a slab in our DFT code (96 atoms): 114 s on 16 vCPUs (Intel Xeon)."]}